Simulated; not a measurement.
{"series": "Pairs of Nb on a site of Zr with a defect on a site of O in monoclinic ZrO2, at the charge -1", "what_changes": "the partner", "about": "These values are gathered from the members' own records, and the series may have further members that aren't given here. A pair of members is compared in the methods that have both. The methods disagree on it if two put it in opposite orders, each by more than any stated margin, and it's otherwise too close to tell if one is within that margin. Signs are counted likewise. A percentage is null where the mean size is within the margin. Agreement between methods doesn't show that they're right.", "quantities": [{"quantity": "the relaxation volume with the Fermi level tied to the valence band's edge, in Å³", "methods_and_checks": ["Plane-wave PAW DFT, from supercells' stresses, with each method on its own lattice. Against measurements, and as a share of their mean size, HSE06 missed the volumes of 12 dopants in Si, Ge, GaAs and diamond by 20% on average, the pressure shifts of 16 levels in Si, Ge, GaAs and InP by 19%, and the traceless dipoles of 6 defects in Si and diamond by 26%, with every clear sign right. Most of those levels' shifts are largely the band's own. No other host was checked, and so no oxide or nitride."], "members": [{"member": "C on a site of O", "HSE06": 0.9, "DD-r²SCAN": 3.0, "r²SCAN": 2.9}, {"member": "Cl on a site of O", "HSE06": 5.2, "DD-r²SCAN": 5.4, "r²SCAN": 5.3}, {"member": "N on a site of O", "HSE06": -0.2, "DD-r²SCAN": 1.7, "r²SCAN": 1.6}, {"member": "a vacancy of O", "HSE06": -0.7, "DD-r²SCAN": 0.8, "r²SCAN": 0.4}], "agreement": {"margin": 0.7, "all methods": {"on_each_member's_sign": {"agree": 2, "disagree": 0, "too_close_to_tell": 2}, "on_each_pair's_order": {"agree": 5, "disagree": 0, "too_close_to_tell": 1}}, "DD-r²SCAN against HSE06": {"on_each_member's_sign": {"agree": 2, "disagree": 0, "too_close_to_tell": 2}, "on_each_pair's_order": {"agree": 5, "disagree": 0, "too_close_to_tell": 1}, "mean_difference": 1.43, "mean_absolute_difference_as_percent_of_the_mean_size": 81.4, "mean_absolute_difference_in_changes_between_members_as_percent_of_their_mean_size": 32.4}, "r²SCAN against HSE06": {"on_each_member's_sign": {"agree": 2, "disagree": 0, "too_close_to_tell": 2}, "on_each_pair's_order": {"agree": 5, "disagree": 0, "too_close_to_tell": 1}, "mean_difference": 1.25, "mean_absolute_difference_as_percent_of_the_mean_size": 71.4, "mean_absolute_difference_in_changes_between_members_as_percent_of_their_mean_size": 34.0}}}]}